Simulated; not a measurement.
{"property": "energy of slip along a plane", "host": "ZrSi2", "host_structure": "C49", "slip": "slip by [0 0 1] on (0 1 0)", "series": ["The slip by [0 0 1] on (0 1 0) in C49 crystals", "Slip in C49 ZrSi2"], "definition": "It's the generalised stacking-fault energy: the excess over the perfect crystal, for each unit of area, as the crystal above a plane slips on that below. Its highest value is the unstable fault energy, and isn't a dislocation's Peierls barrier. On the straight path the atoms and the cell relax only along the normal. Its second half mirrors its first. On the free path they also relax sideways, at right angles to the vector. No atom relaxes along the vector, and the plane keeps its smallest cell, so a lower route may exist. This slip was chosen for its wide gap and short vector, and needn't be one that the crystal uses. Where the plane has unlike gaps between its layers of atoms, the curve is for one of them, which the structure shows.", "method": "r²SCAN, with plane waves and PAW, in a leaning periodic cell of 18 atoms with no vacuum, and one slip plane in its 22 Å. The learned potential PET-MAD mapped 143 shifts, up to 1.3 Å to either side of the straight path, in each of 3 gaps between atomic planes, and chose the gap. Its lowest route gave the free path's starts. The plane waves faded out smoothly about a cutoff of 300 eV, with Gaussian smearing of 0.2 eV, and energies are taken to zero width. It was relaxed on 9×9×1 (generalised) k-points, and its energy is on 15×15×2 (generalised). The DFT code's search for lower electronic states ran on each final structure, and included magnetic ones. PBEsol, RPBE and LDA repeated the highest points as single points on r²SCAN's structures, at 300, 300 and 300 eV. The structures were scaled by 0.993 for PBEsol, 1.007 for RPBE and 0.987 for LDA, which brings the pure host to that functional's own volume. There is no spin–orbit coupling, and no vibration or temperature. Neighbours are listed out to 3.17 Å, or to 1.22 times the nearest one's distance if that is more.", "known_errors": "The energy of slip hasn't been checked against measurements. Cells half as long again moved six curves' tops by 0.3% on average. A search on a wider grid, with about four times the points, found no lower unbroken path for any of 20 curves drawn at random.", "geometry_r2SCAN": {"vector_in_the_printed_cells_ang": [-3.666, 0.0, 0.0], "its_length_ang": 3.666, "gap_between_the_atomic_planes_ang": 1.537}, "straight_path": {"highest_energy_mJ_per_m2": {"r2SCAN": 2121, "PBEsol": 2388, "RPBE": 1973, "LDA": 2451}, "agreement": "The methods agree on the sign. They span 478, or 21% of their mean size.", "its_share_of_the_vector": 0.48, "steepest_slope_r2SCAN_GPa": 25.29, "curve_r2SCAN": {"share_of_the_vector": [0.071, 0.143, 0.214, 0.286, 0.357, 0.429, 0.48, 0.5], "energy_mJ_per_m2": [241, 804, 1456, 1954, 2087, 2117, 2121, 2121], "restoring_stress_GPa": [17.12, 24.37, 24.06, 9.48, 2.41, 0.48, 0.08, 0.0], "expansion_along_the_normal_ang": [0.01, 0.06, 0.19, 0.61, 0.9, 1.06, 1.11, 1.13], "shortest_distance_across_the_plane_ang": ["Si–Si 2.26", "Si–Si 2.23", "Si–Si 2.25", "Si–Si 2.32", "Si–Si 2.35", "Si–Si 2.35", "Si–Si 2.35", "Si–Si 2.35"]}, "at_the_highest_point_r2SCAN": {"on_the_coarser_mesh_mJ_per_m2": 2104, "nearest_inequivalent_atoms": [{"element": "Si", "height_ang": -4.23, "neighbours_ang": "4 Si at 2.600, 2 Zr at 2.804, 2 Zr at 2.856", "bader_charge_e": -0.56}, {"element": "Zr", "height_ang": -2.12, "neighbours_ang": "4 Si at 2.766, 2 Si at 2.804, 2 Si at 2.809", "bader_charge_e": 1.47}, {"element": "Si", "height_ang": -1.17, "neighbours_ang": "1 Si at 2.348, 4 Zr at 2.766", "bader_charge_e": -0.91}], "cell_ang": [[3.666, 0.0, 0.0], [0.0, 3.688, 0.0], [-1.76, -1.844, 23.412]], "atoms_ang": ["Si 0.916 0.000 0.390", "Zr 2.749 1.844 1.165", "Si 2.749 0.000 3.339", "Si 0.916 1.844 3.354", "Zr 0.916 0.000 5.467", "Si 2.749 1.844 6.412", "Si 2.823 1.844 8.759", "Zr 0.990 0.000 9.703", "Si 0.990 1.844 11.816", "Si -0.843 0.000 11.831", "Zr -0.843 1.844 14.006", "Si 0.990 0.000 14.780", "Si -0.843 0.000 16.322", "Zr 0.990 1.844 17.146", "Si 0.990 0.000 19.286", "Si -0.843 1.844 19.296", "Zr -0.843 0.000 21.436", "Si 0.990 1.844 22.260"]}}, "free_path": "It leapt 1.9 Å sideways between two points, past a ridge that wasn't calculated, so it gives no barrier.", "perfect_crystal_r2SCAN": {"space_group": "Cmcm (63)", "unstrained_cell_to_which_the_indices_refer": {"a_ang": 3.688, "b_ang": 14.868, "c_ang": 3.666, "alpha": 90.0, "beta": 90.0, "gamma": 90.0}, "bulk_modulus_at_fixed_shape_and_sites_GPa": 136, "atoms": [{"element": "Si", "neighbours_ang": "2 Si at 2.392, 4 Zr at 2.722, 2 Zr at 2.981", "bader_charge_e": -0.87}, {"element": "Zr", "neighbours_ang": "4 Si at 2.722, 4 Si at 2.823, 2 Si at 2.981", "bader_charge_e": 1.43}, {"element": "Si", "neighbours_ang": "4 Si at 2.600, 4 Zr at 2.823", "bader_charge_e": -0.56}]}, "run_times": ["r²SCAN relaxation of the perfect crystal, in the DFT code (6 atoms): 72 s on 8 vCPUs (AMD EPYC).", "a search of paths of slip on the learned potential PET-MAD (12 atoms): 71 s on 16 vCPUs (AMD EPYC).", "r²SCAN single points of the perfect crystal, in the DFT code (18 atoms): 57 s on 8 vCPUs (AMD EPYC).", "r²SCAN relaxations and single points along a slip, in the DFT code, 4 runs (18 atoms): 61 to 908 s each on 16 vCPUs (AMD EPYC).", "PBEsol search for the perfect crystal's volume, in the DFT code (6 atoms): 22 s on 8 vCPUs (AMD EPYC).", "PBEsol single points on r²SCAN's structures, in the DFT code (18 atoms): 77 s on 16 vCPUs (AMD EPYC).", "RPBE search for the perfect crystal's volume, in the DFT code (6 atoms): 22 s on 8 vCPUs (AMD EPYC).", "RPBE single points on r²SCAN's structures, in the DFT code (18 atoms): 93 s on 16 vCPUs (AMD EPYC).", "LDA search for the perfect crystal's volume, in the DFT code (6 atoms): 21 s on 8 vCPUs (AMD EPYC).", "LDA single points on r²SCAN's structures, in the DFT code (18 atoms): 63 s on 16 vCPUs (AMD EPYC)."]}